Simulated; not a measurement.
{"film": "amorphous In–Ga–Zn oxide (In:Ga:Zn = 5:1:6)", "defect": "a doubly ionised oxygen vacancy", "series": "Oxygen vacancies in whole cells of amorphous In–Ga–Zn oxides, from film to film", "method": "Plane-wave PAW DFT in our DFT code, at the one k-point (¼, ¼, ¼) and at the film's own fixed lattice. r²SCAN found the structures, with the middle of a smooth cutoff at 330 eV in the searches and then at 540 eV. HSE06, DD-PBE0 and HISS are single points at those structures, at 510 eV. DD-PBE0 has 1/ε∞ = 0.256 of exact exchange, by the film's calculated ε∞, and HISS is a double range-separated hybrid. An even number of electrons was relaxed without spin, and then tested for a lower magnetic state in r²SCAN, but not in the hybrids. \"HSE06, relaxed\" has each structure converged again in HSE06. The search alone was at the k-point (½, ½, ½). A site is named by the metals about its O in the perfect film. A vacancy's site is the O's place that is left over when all O are matched to those by the least movement. The vacancy was relaxed at every O, and again with each near O halfway into it. Further starts came from a learned potential, which relaxed nine hard shakes at every O, and annealed the 16 lowest sites for 16 ps at up to 900 K. The neutral vacancy was relaxed at every O and about the lowest ionised forms, with metals drawn together, but had no anneal of its own, which may raise the level. A neutral form counts only if it keeps its electrons, though one that gives them to the conduction band may lie lower. A minimum or a hop wasn't kept if its atoms that move over 0.5 Å (16 or more, for a neutral form) form a chain across the cell, and so join their own images. A glass can relax for good when it's disturbed. So at low or limiting minima the defect was undone and the film relaxed, and any gain of over 0.05 eV was added back there, and at each minimum that is nearer to that film than to the first. That test can miss a gain, so a low site may still owe some of its depth to one. It can also find a gain that a form hadn't taken, which puts that form too high. A vacancy's O was put back in its own place and in other holes, 24 of them for the lowest sites. Hops between those minima were then tried in rounds, the likeliest to carry the flow first, by nudged elastic bands, and each saddle was converged and relaxed down both sides. It gets the lesser of their gains, and lies no lower than either. A converged elastic band also joins its own ends, at its top, and a low one that failed to was run longer, with twice the images. A band can step over a narrow saddle or a gain, or pass through a minimum or a hop that spans the cell, and so may join its ends too low. A minimum's chain across the cell was counted from the first film. But once the search had ended, up to two refused minima of charge +2 were tested further, if they lay over 0.05 eV under the lowest and had no chain as counted from a film that had relaxed for good. Each was kept if it stayed that low after more tests for a gain, and also after allowing for its change against plain vacancies in a cell four times as large. A gain that those tests found was also added back at any kept minimum that is nearer to its film than to every earlier one. The long-range barrier is the top of the lowest way that was found from a site to its own periodic image, over the cell's lowest site, without the zero-point energy. The diffusivity D is that of one defect in equilibrium on the whole periodic network, as the mean of three axes. The search aims at the lowest way in any direction, so D is often that of one channel, which repeats from cell to cell. Rates are from harmonic transition-state theory with quantum modes and no thermal expansion, times Skodje and Truhlar's tunnelling factor for a parabolic barrier. A prefactor is one saddle's rate divided by exp(−barrier/kT), so it includes the zero-point energy, which the barrier leaves out. Every method's rate has r²SCAN's prefactor, in which any other mode within 15 cm⁻¹ of zero counts as 15. The modes are the whole cell's, at the search's settings. A site's share of the time includes its vibrations' free energy, and a rate from the lowest site counts only for that site's share. Only the sites and saddles that matter most were converged at 540 eV, and have their own hybrids and modes. The rest keep the search's energies, moved as those moved on average, though a hybrid can reorder them by a few tenths of an eV. A linear fit of ours, of the hybrids' energies to interatomic distances, then picked any further minima of charge +2 that a hybrid might put under the lowest, and up to three of those were converged too. One was passed over if it lay in another relaxed film, or if its own or a neighbour's undoing showed a gain in r²SCAN, or by that fit one of over half its depth in a hybrid. No value is the fit's. It also picked saddles to converge, where their assumed heights made a hybrid's way across seem too low or too high. A step's free energy is never taken as lower than that of either end. Where unconverged minima more than halved D in that way, the weightiest were converged too. A missed hop would make D too low, and a missed deeper site too high. A real film also has rarer and deeper sites than one cell, and other defects that trap, so fewer defects should move more slowly there. A formation energy has the Fermi level at the same method's conduction edge, with the atoms at rest, counts O from ½O₂ and H from ½H₂, and has Kumagai and Oba's correction for a charge's images, as the mean over the cell's converged structures at that charge. The level is the Fermi level at which the lowest forms that were found at the two charges tie, wherever they lie in the cell. It's counted from that edge, so one in the gap is negative. D is the vacancy's, as the net flow of O that it carries, and not a tracer's. D at the edge is for the Fermi level at the conduction edge, if the ionised vacancy freely becomes the cell's lowest neutral one, which is assumed not to move. That one's hops would raise it, and a lower neutral form would lower it. It leaves out the charge +1, and the change in vibrations between those two. In, Ga and Zn count as bonded to O within 2.65, 2.35 and 2.5 Å, and to H within 2.45, 2.2 and 2.25. A bond to O is broken or made if it passes that by 0.15 Å on both sides.", "film's_making": "The film is modelled by 7 cubic, periodic and stoichiometric cells of 162 atoms, with no surface and no hydrogen of their own. A learned potential cooled each from a melt, at 10 K/ps from 1,900 to 700 K, at no pressure. 1 more of this film's cells was dropped for beginning to crystallise. r²SCAN relaxed the cells to zero pressure, though a cube keeps a shear stress of about 1 GPa, and aged them: it put a vacancy (neutral, and +2) or a proton at each O, or a hydride beside each metal atom, relaxed, undid that and relaxed again, and kept any form that was over 0.04 eV lower with no O–O or metal–metal bond. A wider search can still find lower ones. A sputtered or ALD film isn't made so, and its structure may differ.", "known_errors": "An ionised vacancy's change fills much of so small a cell, so one cell's figures are rough. In six cells of different compositions, r²SCAN's search went on with more starts at every O, about 65% more hops and a longer anneal at 1,000 K. That found a lower way across in three, by 0.10 to 0.32 eV, and moved the barrier by 0.13 eV (root mean square; 9%) and D at 300 °C by 0.9 of a decade. In 12 cells the lowest site and the two weightiest saddles were converged again in a cell eight times as large, in r²SCAN at the lower cutoff and with no new search. The heights of 19 saddles moved by 0.27 eV (root mean square; 19% of the mean barrier), and by up to 0.8, while 5 didn't converge. None of those cells was of lowered density. A minimum that is nearer to several relaxed films than to the first takes the greatest of their gains, which may be too much. At the search's own sites every method takes r²SCAN's gain, which the lowest has in about a third of the cells. Some of a site's depth in a hybrid may be a gain of the film's that r²SCAN lacks. The remaining tests were of single hops in such films. At the full cutoff and with opposite finite differences, 12 hops' r²SCAN prefactors moved by 0.08 of a decade (root mean square; 20%), but the harmonic approximation itself wasn't tested. At the same structures, 31 r²SCAN barriers differed in VASP by 0.05 eV (root mean square; 6%). Against the RPA at the same structures, 36 barriers of defects with H were on average 12% lower in r²SCAN, and 7 to 8% in HSE06 and DD-PBE0, while HISS's scattered by 12%. For 24 of bare vacancies, the root mean square difference was 5% in HSE06 and DD-PBE0, 10% in r²SCAN and 14% in HISS.", "lab_check": "We found no measured barrier or rate that is known to be this defect's, so these values are unchecked. Models of films' anneals and transistors' drift that were built on like calculations have missed their tests against measurements.", "cell": {"name": "cell 5", "atoms": "In30 Ga6 Zn36 O90", "side_Å": 12.78, "film's_density_g/cm³": 6.14, "defects_per_cm³": "5e+20"}, "search": "673 relaxations and 630 tried hops gave 468 minima and 321 saddles that were kept. Of those, 7 sites and 12 tops were converged at 540 eV and kept, which in r²SCAN at 300 °C have 87% of the defect's time and 63% of the resistance. The main ones are given.", "lowest_sites": [{"site": "O 138 (InZn3)", "film's_change": {"furthest_move": "Zn by 1.30 Å", "move_over_0.5_Å": "3 Zn, 4 O and 1 Ga", "bonds_broken": "2 In–O and 2 Zn–O", "bonds_made": "1 In–O, 1 Ga–O and 4 Zn–O"}, "over_the_lowest_eV": {"r²SCAN": 0.0, "HSE06": 0.0, "DD-PBE0": 0.0, "HISS": 0.07, "HSE06, relaxed": 0.0}, "share_of_the_defect's_time_in_r²SCAN": {"100 °C": "75%", "400 °C": "34%"}}, {"site": "O 105 (In2Zn2)", "film's_change": {"furthest_move": "O by 1.15 Å", "move_over_0.5_Å": "3 O, 1 Zn and 1 In", "bonds_broken": "1 In–O and 1 Zn–O", "bonds_made": "2 In–O, 1 Ga–O and 2 Zn–O"}, "over_the_lowest_eV": {"r²SCAN": 0.11, "HSE06": 0.15, "DD-PBE0": 0.16, "HISS": 0.29, "HSE06, relaxed": 0.17}, "share_of_the_defect's_time_in_r²SCAN": {"100 °C": "4%", "400 °C": "6%"}}, {"site": "O 105 (In2Zn2)", "film's_change": {"furthest_move": "O by 1.12 Å", "move_over_0.5_Å": "2 O, 1 Zn and 1 In", "bonds_broken": "1 In–O", "bonds_made": "2 In–O and 3 Zn–O"}, "over_the_lowest_eV": {"r²SCAN": 0.12, "HSE06": 0.12, "DD-PBE0": 0.12, "HISS": 0.19, "HSE06, relaxed": 0.13}, "share_of_the_defect's_time_in_r²SCAN": {"100 °C": "16%", "400 °C": "34%"}}, {"site": "O 136 (InGaZn2)", "film's_change": {"furthest_move": "O by 0.67 Å", "move_over_0.5_Å": "2 O and 1 In", "bonds_broken": "2 In–O and 2 Zn–O", "bonds_made": "1 In–O and 2 Ga–O"}, "over_the_lowest_eV": {"r²SCAN": 0.14, "HSE06": 0.13, "DD-PBE0": 0.12, "HISS": 0.0, "HSE06, relaxed": 0.13}, "share_of_the_defect's_time_in_r²SCAN": {"100 °C": "0%", "400 °C": "2%"}}], "lowest_way_across_in_r²SCAN": {"steps": 14, "sites": "O 92 (In2Zn), O 119 (In2Zn), O 98 (In2Zn), O 105 (In2Zn2), O 133 (InGaZn2), O 87 (In2GaZn), O 123 (In3Ga), O 139 (In3), O 92 (In2Zn)"}, "limiting_steps": [{"step": "O moves into the vacancy", "top": "a saddle", "sites": ["In3", "In3Ga"], "O_moves_Å": 1.78, "film's_change": {"furthest_move": "O by 1.78 Å", "move_over_0.5_Å": "4 O, 1 Zn and 1 Ga", "bonds_broken": "1 In–O and 2 Zn–O", "bonds_made": "1 In–O, 1 Ga–O and 1 Zn–O"}, "moving_O's_metals": "Ga at 1.83 Å (4 O), In at 2.01 Å (4 O)", "atoms_within_3.5_Å_of_the_moving_O_xyz": "O 0.00 0.00 0.00; Ga -0.80 -1.16 -1.17; In -0.04 0.48 1.95; In -1.18 2.65 -0.36; O -1.31 2.09 1.65; O -0.59 -0.52 -2.87; Zn 0.72 0.89 -2.79; O 0.25 2.44 -1.79; O -2.63 -1.42 -0.76; O -0.39 -2.97 -0.86; O 2.35 -0.16 -2.20; O 1.45 1.66 2.70", "imaginary_wavenumber_cm⁻¹": 69, "over_the_lowest_site_eV": {"r²SCAN": 1.02, "HSE06": 0.98, "DD-PBE0": 0.98, "HISS": 1.01, "HSE06, relaxed": 1.0}, "prefactor_from_r²SCAN's_lowest_site_THz": {"100 °C": 18.0, "200 °C": 20.0, "300 °C": 21.0, "400 °C": 21.0}, "share_of_the_network's_resistance_in_r²SCAN": {"100 °C": "69%", "400 °C": "27%"}}, {"step": "the film rearranges about the defect", "top": "a saddle", "sites": ["In2Zn"], "O_moves_Å": 0.85, "film's_change": {"furthest_move": "O by 0.85 Å", "move_over_0.5_Å": "1 O and 1 Ga", "bonds_broken": "2 In–O", "bonds_made": "1 Ga–O"}, "moving_O's_metals": "Zn at 1.99 Å (4 O), In at 2.12 Å (6 O), In at 2.24 Å (6 O)", "atoms_within_3.5_Å_of_the_moving_O_xyz": "O 0.00 0.00 0.00; Zn -0.20 -0.87 -1.78; In 1.70 1.19 -0.42; In -0.07 0.48 2.18; Ga 1.65 -1.80 0.69; O 2.83 -0.54 0.04; O 1.43 0.08 -2.51; O 0.99 -1.46 2.35; O 1.64 1.75 1.69; O -1.97 -0.58 2.31; O 0.90 -2.91 -0.57; O -1.52 2.09 1.74; In -1.29 2.97 -0.13; O -1.88 -0.10 -2.67; Zn -2.48 -2.11 1.01; O 0.69 3.32 -0.55", "imaginary_wavenumber_cm⁻¹": 81, "over_the_lowest_site_eV": {"r²SCAN": 1.06, "HSE06": 1.11, "DD-PBE0": 1.12, "HISS": 1.23, "HSE06, relaxed": 1.08}, "prefactor_from_r²SCAN's_lowest_site_THz": {"100 °C": 320.0, "200 °C": 320.0, "300 °C": 320.0, "400 °C": 320.0}, "share_of_the_network's_resistance_in_r²SCAN": {"100 °C": "6%", "400 °C": "4%"}}, {"step": "the film rearranges about the defect", "top": "a saddle", "sites": ["In2Zn"], "O_moves_Å": 0.79, "film's_change": {"furthest_move": "Zn by 1.19 Å", "move_over_0.5_Å": "1 Zn and 2 O", "bonds_broken": "1 In–O and 1 Zn–O", "bonds_made": "3 In–O and 2 Zn–O"}, "moving_O's_metals": "Zn at 1.88 Å (4 O), Zn at 1.89 Å (3 O), In at 2.04 Å (4 O)", "atoms_within_3.5_Å_of_the_moving_O_xyz": "O 0.00 0.00 0.00; Zn 0.00 -1.28 1.38; Zn -0.13 -1.20 -1.45; In 0.76 1.88 -0.17; O -1.14 -2.56 0.40; In -2.22 1.14 1.36; O -1.35 -0.55 2.59; O -0.82 2.75 0.89; O 0.57 2.01 -2.17; O -2.35 1.68 -1.37; O -1.40 -0.79 -2.91; O 3.35 -0.49 0.42; O 1.50 -2.14 2.23; O 2.31 -0.60 -2.51", "imaginary_wavenumber_cm⁻¹": 71, "over_the_lowest_site_eV": {"r²SCAN": 0.98, "HSE06": 1.11, "DD-PBE0": 1.11, "HISS": 1.29, "HSE06, relaxed": 1.05}, "prefactor_from_r²SCAN's_lowest_site_THz": {"100 °C": 72.0, "200 °C": 66.0, "300 °C": 62.0, "400 °C": 60.0}, "share_of_the_network's_resistance_in_r²SCAN": {"100 °C": "4%", "400 °C": "6%"}}, {"step": "O moves into the vacancy", "top": "a saddle", "sites": ["In3", "In2Zn"], "O_moves_Å": 1.54, "film's_change": {"furthest_move": "O by 1.54 Å", "move_over_0.5_Å": "2 O and 1 In", "bonds_broken": "1 In–O", "bonds_made": "4 In–O"}, "moving_O's_metals": "Zn at 1.93 Å (4 O), In at 2.07 Å (5 O), In at 2.58 Å (6 O), In at 2.58 Å (5 O)", "atoms_within_3.5_Å_of_the_moving_O_xyz": "O 0.00 0.00 0.00; Zn 0.42 1.88 0.19; In -1.92 -0.75 -0.07; In 0.80 0.12 2.45; In 1.19 -0.05 -2.29; In 1.05 -2.53 -0.31; O 0.95 -1.92 1.78; O 1.07 1.96 -1.67; O 2.44 -1.14 -1.02; O 2.15 1.49 1.32; O -2.73 1.21 0.03; O -0.99 -3.01 -0.11; O -2.33 -1.48 1.89", "imaginary_wavenumber_cm⁻¹": 128, "over_the_lowest_site_eV": {"r²SCAN": 1.06, "HSE06": 1.18, "DD-PBE0": 1.18, "HISS": 1.32, "HSE06, relaxed": 1.19}, "prefactor_from_r²SCAN's_lowest_site_THz": {"100 °C": 350.0, "200 °C": 340.0, "300 °C": 330.0, "400 °C": 330.0}, "share_of_the_network's_resistance_in_r²SCAN": {"100 °C": "0%", "400 °C": "0%"}, "sets_the_barrier_in": ["r²SCAN"]}, {"step": "the film rearranges about the defect", "top": "a saddle", "sites": ["In2Zn"], "O_moves_Å": 0.93, "film's_change": {"furthest_move": "O by 0.93 Å", "move_over_0.5_Å": "2 O, 1 Zn, 1 Ga and 1 In", "bonds_broken": "1 In–O, 1 Ga–O and 1 Zn–O", "bonds_made": "4 In–O and 2 Zn–O"}, "moving_O's_metals": "Zn at 1.99 Å (4 O), In at 2.11 Å (6 O), In at 2.24 Å (6 O)", "atoms_within_3.5_Å_of_the_moving_O_xyz": "O 0.00 0.00 0.00; Zn -0.21 -0.89 -1.77; In 1.70 1.18 -0.41; In -0.08 0.47 2.19; Ga 1.67 -1.81 0.70; O 1.44 0.06 -2.50; O 2.85 -0.54 0.06; O 1.64 1.73 1.70; O 0.99 -1.46 2.35; O -1.96 -0.60 2.30; O 0.91 -2.91 -0.55; O -1.54 2.08 1.74; In -1.32 2.97 -0.14; O -1.90 -0.15 -2.66; Zn -2.47 -2.13 1.01; O 0.67 3.32 -0.52", "imaginary_wavenumber_cm⁻¹": 80, "over_the_lowest_site_eV": {"r²SCAN": 1.08, "HSE06": 1.15, "DD-PBE0": 1.15, "HISS": 1.27, "HSE06, relaxed": 1.15}, "prefactor_from_r²SCAN's_lowest_site_THz": {"100 °C": 150.0, "200 °C": 150.0, "300 °C": 150.0, "400 °C": 150.0}, "share_of_the_network's_resistance_in_r²SCAN": {"100 °C": "0%", "400 °C": "0%"}, "sets_the_barrier_in": ["HSE06", "DD-PBE0", "HISS", "HSE06, relaxed"]}], "long-range_barrier_eV": {"r²SCAN": 1.05, "HSE06": 1.15, "DD-PBE0": 1.15, "HISS": 1.27, "HSE06, relaxed": 1.15}, "its_range_across_methods": {"eV": 0.21, "percent_of_their_mean": 18}, "that_barrier_plus_the_lowest_site's_formation_energy_eV": {"r²SCAN": 2.91, "HSE06": 3.14, "DD-PBE0": 3.83, "HISS": 4.26, "HSE06, relaxed": 3.2}, "plainly_relaxed_vacancies_over_the_lowest_site_in_r²SCAN_eV": {"least": 0.12, "median": 1.19}, "level_(+2/0)_between_the_lowest_forms,_from_the_conduction_edge_eV": {"r²SCAN": 0.49, "HSE06": 0.34, "DD-PBE0": 0.01, "HISS": 0.1, "HSE06, relaxed": 0.31}, "diffusivity": {"100 °C": {"log10_of_D_in_cm²/s": {"r²SCAN": -15.0, "HSE06": -15.5, "DD-PBE0": -15.5, "HISS": -16.8, "HSE06, relaxed": -15.5}, "range_in_decades": 1.9, "log10_of_D_at_the_edge": {"r²SCAN": -15.0, "HSE06": -15.5, "DD-PBE0": -15.6, "HISS": -16.8, "HSE06, relaxed": -15.5}}, "200 °C": {"log10_of_D_in_cm²/s": {"r²SCAN": -12.1, "HSE06": -12.4, "DD-PBE0": -12.4, "HISS": -13.4, "HSE06, relaxed": -12.4}, "range_in_decades": 1.3, "log10_of_D_at_the_edge": {"r²SCAN": -12.1, "HSE06": -12.4, "DD-PBE0": -12.5, "HISS": -13.4, "HSE06, relaxed": -12.4}}, "300 °C": {"log10_of_D_in_cm²/s": {"r²SCAN": -10.2, "HSE06": -10.5, "DD-PBE0": -10.5, "HSE06, relaxed": -10.5}, "range_in_decades": 1.0, "log10_of_D_at_the_edge": {"r²SCAN": -10.2, "HSE06": -10.5, "HSE06, relaxed": -10.5}}, "400 °C": {"log10_of_D_in_cm²/s": {"r²SCAN": -8.9, "HSE06": -9.1, "DD-PBE0": -9.1, "HISS": -9.7, "HSE06, relaxed": -9.1}, "range_in_decades": 0.8, "log10_of_D_at_the_edge": {"r²SCAN": -8.9, "HSE06": -9.1, "DD-PBE0": -9.2, "HISS": -9.7, "HSE06, relaxed": -9.1}}}, "Arrhenius_fit_of_D": {"activation_energy_eV": {"r²SCAN": 1.01, "HSE06": 1.06, "DD-PBE0": 1.06, "HISS": 1.19, "HSE06, relaxed": 1.06}, "log10_of_D0_in_cm²/s": {"r²SCAN": -1.3, "HSE06": -1.2, "DD-PBE0": -1.2, "HISS": -0.7, "HSE06, relaxed": -1.2}}, "notes": ["The defect was undone at 44 minima of charge +2, and the film gained under 0.05 eV at each."], "run_times": ["rough r²SCAN relaxations of a search, in our DFT code, 170 runs (162 atoms): 58 to 1,363 s each on 4 vCPUs (AMD EPYC, Intel Xeon).", "rough r²SCAN searches for saddles, from guesses or nudged elastic bands, with their descents, in our DFT code, 358 runs (161 atoms): 131 to 4,933 s each on 4 vCPUs (AMD EPYC, Intel Xeon).", "rough r²SCAN nudged elastic bands with twice the images, and their saddles and descents, in our DFT code, 5 runs (161 atoms): 863 to 1,423 s each on 8 vCPUs (AMD EPYC, Intel Xeon).", "r²SCAN relaxation and single point, in our DFT code, 7 runs (161 atoms): 139 to 522 s each on 8 vCPUs (AMD EPYC, Intel Xeon).", "single points in HSE06, DD-PBE0, HISS, with the search for lower states, in our DFT code, 19 runs (161 atoms): 41 to 92 s each on one H100.", "HSE06 relaxation and single point, in our DFT code, 7 runs (161 atoms): 25 to 61 s each on one H100.", "the whole cell's rough r²SCAN force constants, by finite differences, in our DFT code, 19 runs (161 atoms): 124 to 249 s each on one H100.", "r²SCAN saddle search and single point, in our DFT code, 12 runs (161 atoms): 181 to 1,163 s each on 8 vCPUs (AMD EPYC, Intel Xeon).", "HSE06 saddle search and single point, in our DFT code, 12 runs (161 atoms): 29 to 79 s each on one H100.", "the molecule O₂ in each method, in our DFT code (2 atoms): 66 s on one H200."]}